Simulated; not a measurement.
{"series": "Wet etching by F⁻, with 3 further water molecules: Ge–H, with SiH₃ or GeH₃ on the centre", "what_changes": "the number of GeH₃ groups on the centre", "about": "These values are gathered from the members' own records, and the series may have further members that aren't given here. A pair of members is compared in the methods that have both. The methods disagree on it if two put it in opposite orders, each by more than any stated margin, and it's otherwise too close to tell if one is within that margin. Signs are counted likewise. A percentage is null where the mean size is within the margin. Agreement between methods doesn't show that they're right.", "quantities": [{"quantity": "the free-energy barrier at 25 °C, in kJ/mol, as the largest rise from the separate reactants, their complex or an intermediate", "methods_and_checks": ["Each cluster is a free molecule, whose name gives the bond that breaks after a dash, or as atoms 1 and 2 of its SMILES, and one step's rate isn't a film's etch rate. The functionals' values are def2-TZVPD single points by PySCF 2.15.1, in SMD water unless another continuum is named, on B3LYP-D4's structures, which a learned potential proposed, and with B3LYP-D4's vibrations. Any CCSD(T) is Psi4 1.11's DLPNO, with MP2's correction to the basis limit and ωB97M-V's solvation. The separate reactants are the cluster alone, and the etchant with its waters, each at 1 mol/L but for water, which is pure. Every method's barrier is along the path whose top is the lowest found by ωB97M-V, though it may start from a minimum beside that path, and every method's highest free energy is on that same path, which needn't be the lowest by the other methods. These calculations missed their check against measurements. ωB97M-V's barriers are 13 kJ/mol (17%) off on average for molecules in water, and order 49 of 53 clearly different pairs rightly, but its differences are about as far off as the measured ones are large. Against films' etch rates it's 27 kJ/mol (30%) off for Si, Ge and their compounds, and 44 (54%) too low for metals' oxides. It orders only 24 of 35 clear pairs of films rightly, and wrongly makes nitride faster than silica in dilute HF, and Ge slower than Si in H₂O₂."], "members": [{"member": "Ge(SiH₃)₃–H", "note": "Direct. Its record lists a doubt.", "ωB97M-V": 183.2, "PBE0-D3(BJ)": 188.0, "r²SCAN-D4": 180.9, "LC-ωPBE-D3(BJ)": 195.7, "ωB97M-V in C-PCM": 184.7}, {"member": "Ge(GeH₃)(SiH₃)₂–H", "note": "Direct.", "ωB97M-V": 181.4, "PBE0-D3(BJ)": 181.2, "r²SCAN-D4": 170.1, "LC-ωPBE-D3(BJ)": 189.3, "ωB97M-V in C-PCM": 195.4}, {"member": "Ge(GeH₃)₂(SiH₃)–H", "note": "Direct.", "ωB97M-V": 176.5, "PBE0-D3(BJ)": 168.0, "r²SCAN-D4": 157.2, "LC-ωPBE-D3(BJ)": 182.0, "ωB97M-V in C-PCM": 176.3}, {"member": "Ge(GeH₃)₃–H", "note": "Direct.", "ωB97M-V": 178.2, "PBE0-D3(BJ)": 169.3, "r²SCAN-D4": 157.9, "LC-ωPBE-D3(BJ)": 183.6, "ωB97M-V in C-PCM": 177.0}], "agreement": {"margin": 4.0, "all methods": {"on_each_member's_sign": {"agree": 4, "disagree": 0}, "on_each_pair's_order": {"agree": 3, "disagree": 1, "too_close_to_tell": 2}}, "PBE0-D3(BJ) against ωB97M-V": {"on_each_member's_sign": {"agree": 4, "disagree": 0}, "on_each_pair's_order": {"agree": 3, "disagree": 0, "too_close_to_tell": 3}, "mean_difference": -3.2, "mean_absolute_difference_as_percent_of_the_mean_size": 3.1, "mean_absolute_difference_in_changes_between_members_as_percent_of_their_mean_size": null}, "r²SCAN-D4 against ωB97M-V": {"on_each_member's_sign": {"agree": 4, "disagree": 0}, "on_each_pair's_order": {"agree": 3, "disagree": 0, "too_close_to_tell": 3}, "mean_difference": -13.3, "mean_absolute_difference_as_percent_of_the_mean_size": 7.4, "mean_absolute_difference_in_changes_between_members_as_percent_of_their_mean_size": null}, "LC-ωPBE-D3(BJ) against ωB97M-V": {"on_each_member's_sign": {"agree": 4, "disagree": 0}, "on_each_pair's_order": {"agree": 3, "disagree": 0, "too_close_to_tell": 3}, "mean_difference": 7.83, "mean_absolute_difference_as_percent_of_the_mean_size": 4.4, "mean_absolute_difference_in_changes_between_members_as_percent_of_their_mean_size": null}, "ωB97M-V in C-PCM against ωB97M-V": {"on_each_member's_sign": {"agree": 4, "disagree": 0}, "on_each_pair's_order": {"agree": 3, "disagree": 0, "too_close_to_tell": 3}, "mean_difference": 3.53, "mean_absolute_difference_as_percent_of_the_mean_size": 2.3, "mean_absolute_difference_in_changes_between_members_as_percent_of_their_mean_size": null}}}, {"quantity": "the path's highest free energy above the separate reactants at 25 °C, in kJ/mol", "methods_and_checks": ["Each cluster is a free molecule, whose name gives the bond that breaks after a dash, or as atoms 1 and 2 of its SMILES, and one step's rate isn't a film's etch rate. The functionals' values are def2-TZVPD single points by PySCF 2.15.1, in SMD water unless another continuum is named, on B3LYP-D4's structures, which a learned potential proposed, and with B3LYP-D4's vibrations. Any CCSD(T) is Psi4 1.11's DLPNO, with MP2's correction to the basis limit and ωB97M-V's solvation. The separate reactants are the cluster alone, and the etchant with its waters, each at 1 mol/L but for water, which is pure. Every method's barrier is along the path whose top is the lowest found by ωB97M-V, though it may start from a minimum beside that path, and every method's highest free energy is on that same path, which needn't be the lowest by the other methods. These calculations missed their check against measurements. ωB97M-V's barriers are 13 kJ/mol (17%) off on average for molecules in water, and order 49 of 53 clearly different pairs rightly, but its differences are about as far off as the measured ones are large. Against films' etch rates it's 27 kJ/mol (30%) off for Si, Ge and their compounds, and 44 (54%) too low for metals' oxides. It orders only 24 of 35 clear pairs of films rightly, and wrongly makes nitride faster than silica in dilute HF, and Ge slower than Si in H₂O₂."], "members": [{"member": "Ge(SiH₃)₃–H", "ωB97M-V": 183.2, "PBE0-D3(BJ)": 188.0, "r²SCAN-D4": 180.9, "LC-ωPBE-D3(BJ)": 195.7, "ωB97M-V in C-PCM": 184.7}, {"member": "Ge(GeH₃)(SiH₃)₂–H", "ωB97M-V": 181.4, "PBE0-D3(BJ)": 181.2, "r²SCAN-D4": 170.1, "LC-ωPBE-D3(BJ)": 189.3, "ωB97M-V in C-PCM": 195.4}, {"member": "Ge(GeH₃)₂(SiH₃)–H", "ωB97M-V": 176.5, "PBE0-D3(BJ)": 168.0, "r²SCAN-D4": 157.2, "LC-ωPBE-D3(BJ)": 182.0, "ωB97M-V in C-PCM": 176.3}, {"member": "Ge(GeH₃)₃–H", "ωB97M-V": 178.2, "PBE0-D3(BJ)": 169.3, "r²SCAN-D4": 157.9, "LC-ωPBE-D3(BJ)": 183.6, "ωB97M-V in C-PCM": 177.0}], "agreement": {"margin": 4.0, "all methods": {"on_each_member's_sign": {"agree": 4, "disagree": 0}, "on_each_pair's_order": {"agree": 3, "disagree": 1, "too_close_to_tell": 2}}, "PBE0-D3(BJ) against ωB97M-V": {"on_each_member's_sign": {"agree": 4, "disagree": 0}, "on_each_pair's_order": {"agree": 3, "disagree": 0, "too_close_to_tell": 3}, "mean_difference": -3.2, "mean_absolute_difference_as_percent_of_the_mean_size": 3.1, "mean_absolute_difference_in_changes_between_members_as_percent_of_their_mean_size": null}, "r²SCAN-D4 against ωB97M-V": {"on_each_member's_sign": {"agree": 4, "disagree": 0}, "on_each_pair's_order": {"agree": 3, "disagree": 0, "too_close_to_tell": 3}, "mean_difference": -13.3, "mean_absolute_difference_as_percent_of_the_mean_size": 7.4, "mean_absolute_difference_in_changes_between_members_as_percent_of_their_mean_size": null}, "LC-ωPBE-D3(BJ) against ωB97M-V": {"on_each_member's_sign": {"agree": 4, "disagree": 0}, "on_each_pair's_order": {"agree": 3, "disagree": 0, "too_close_to_tell": 3}, "mean_difference": 7.83, "mean_absolute_difference_as_percent_of_the_mean_size": 4.4, "mean_absolute_difference_in_changes_between_members_as_percent_of_their_mean_size": null}, "ωB97M-V in C-PCM against ωB97M-V": {"on_each_member's_sign": {"agree": 4, "disagree": 0}, "on_each_pair's_order": {"agree": 3, "disagree": 0, "too_close_to_tell": 3}, "mean_difference": 3.53, "mean_absolute_difference_as_percent_of_the_mean_size": 2.3, "mean_absolute_difference_in_changes_between_members_as_percent_of_their_mean_size": null}}}]}